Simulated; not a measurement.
{"formula": "Hf2Rh5As", "space_group": "Pbam", "property": "Bader charges", "method": {"name": "r²SCAN, with Bader's analysis of the density", "program": "our DFT code", "known_error": "In our tests on over 100 crystals, our DFT code's and VASP's mean charges of an element differed by 0.01 e in the median, and by about 0.3 e at most, in perchlorates, where our DFT code's match a calculation with all the electrons."}, "notes": ["A Bader charge is not an oxidation state: in a salt it's usually smaller, and in an alloy it also counts how the atoms share the space.", "Our own script averages the atoms' charges, and gives any maximum of the density on a bond between two like atoms of a non-metal or metalloid to those atoms.", "Electrons between the atoms, as in an electride, count as an atom's unless the density has a maximum there.", "The values leave out spin–orbit coupling."], "caution": "The crystal's structure or ground state is in some doubt; see the notes after the results.", "values": {"mean_charges_e": {"Hf": 1.79, "Rh": -0.69, "As": -0.14}, "mean_basin_volumes_Å3": {"Hf": 11.8, "Rh": 16.5, "As": 14.9}}, "structure": {"cell": {"a": 5.573, "b": 10.812, "c": 4.021}, "sites": [["Hf", "4g", 0.1746, 0.1426, 0], ["Rh", "2b", 0, 0, 0.5], ["Rh", "4g", 0.1869, 0.3944, 0], ["Rh", "4h", 0.0684, 0.7429, 0.5], ["As", "2d", 0, 0.5, 0.5]], "relaxed_in": "r²SCAN", "starting_structure": "a guess, made by putting other elements into another crystal's structure, and relaxing or resizing it with learned potentials"}, "ground_state": {"method": "r²SCAN", "program": "our DFT code", "energy_above_hull_meV_per_atom": 0, "magnetic_order": "none"}, "notes_on_the_results": {"notes": ["The remaining notes are on the crystal's structure and ground state.", "The ground state's bands, in r²SCAN, touch or overlap only slightly, and that functional can close a real gap."]}, "run_times": {"this_property": ["Our DFT code, r²SCAN single point with Bader charges (16 atoms, 378 k-points): 67 s on 16 vCPUs (Intel Xeon)."]}}